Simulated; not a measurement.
{"series": "Diffusion of Mo in place of Al, with one Al vacancy, along grain boundaries of RhAl (CsCl type)", "what_changes": "the boundary", "about": "These values are gathered from the members' own records, and the series may have further members that aren't given here. A pair of members is compared in the methods that have both. The methods disagree on it if two put it in opposite orders, each by more than any stated margin, and it's otherwise too close to tell if one is within that margin. Signs are counted likewise. A percentage is null where the mean size is within the margin. Agreement between methods doesn't show that they're right.", "quantities": [{"quantity": "migration barrier in the easiest direction, in eV", "methods_and_checks": ["r²SCAN forms and saddles in the DFT code, from a learned potential's search, with the other methods as single points on those structures, scaled to their own lattices. They're at 0 K, with one defect in a small periodic cell. Each migration barrier counts from the lowest state in its own cell, so a boundary that binds the mover can have a higher one than the crystal and still carry more. A migration barrier leaves out the cost of forming the defect. Antisites weren't sought beside a guest, while one of the host's own defects stands for any small group that was found with that atom less or more. Too few measurements could be compared to pass or fail our migration barriers in conducting compounds. The mean error of r²SCAN was 1.56 eV for 3 loosely measured activation energies of guests in films of TiN (205% of their size, with all of ours too high). Such measurements disagree widely, and a film may have open gaps between its grains."], "members": [{"member": "Σ3 (112)[1-10] symmetric tilt boundary", "note": "For Mo in place of Al, with one Al vacancy, at the boundary: in this narrow cell it can travel through its periodic image, by a closed row of displaced atoms or by leaving a part of itself behind, which is no lone defect's route. Such forms, and the hops whose proposed paths do so, were set aside. For Mo in place of Al, with one Al vacancy, at the boundary: the final single point at its highest point along [1-10] is magnetic, which lowers it by 0.06 eV in r²SCAN, and it wasn't relaxed in that state.", "r²SCAN": 2.39, "PBEsol": 2.53, "RPBE": 2.24}, {"member": "Σ5 (310)[001] symmetric tilt boundary", "note": "For Mo in place of Al, with one Al vacancy, at the boundary: the final single point at its lowest form is magnetic, which lowers it by 0.17 eV in r²SCAN and 0.05 eV in RPBE, and it wasn't relaxed in that state.", "r²SCAN": 1.78, "PBEsol": 1.57, "RPBE": 1.47}, {"member": "Σ3 (111)[1-10] symmetric tilt boundary", "r²SCAN": 2.35, "PBEsol": 2.49, "RPBE": 2.06}], "agreement": {"margin": 0.05, "all methods": {"on_each_member's_sign": {"agree": 3, "disagree": 0}, "on_each_pair's_order": {"agree": 2, "disagree": 0, "too_close_to_tell": 1}}, "PBEsol against r²SCAN": {"on_each_member's_sign": {"agree": 3, "disagree": 0}, "on_each_pair's_order": {"agree": 2, "disagree": 0, "too_close_to_tell": 1}, "mean_difference": 0.0233, "mean_absolute_difference_as_percent_of_the_mean_size": 7.5, "mean_absolute_difference_in_changes_between_members_as_percent_of_their_mean_size": 57.4}, "RPBE against r²SCAN": {"on_each_member's_sign": {"agree": 3, "disagree": 0}, "on_each_pair's_order": {"agree": 2, "disagree": 0, "too_close_to_tell": 1}, "mean_difference": -0.25, "mean_absolute_difference_as_percent_of_the_mean_size": 11.5, "mean_absolute_difference_in_changes_between_members_as_percent_of_their_mean_size": 26.2}}}, {"quantity": "segregation energy of the lowest state, in eV (negative where it's bound)", "methods_and_checks": ["r²SCAN forms and saddles in the DFT code, from a learned potential's search, with the other methods as single points on those structures, scaled to their own lattices. They're at 0 K, with one defect in a small periodic cell. Each migration barrier counts from the lowest state in its own cell, so a boundary that binds the mover can have a higher one than the crystal and still carry more. A migration barrier leaves out the cost of forming the defect. Antisites weren't sought beside a guest, while one of the host's own defects stands for any small group that was found with that atom less or more. Too few measurements could be compared to pass or fail our migration barriers in conducting compounds. The mean error of r²SCAN was 1.56 eV for 3 loosely measured activation energies of guests in films of TiN (205% of their size, with all of ours too high). Such measurements disagree widely, and a film may have open gaps between its grains. "], "members": [{"member": "Σ3 (112)[1-10] symmetric tilt boundary", "note": "For Mo in place of Al, with one Al vacancy, at the boundary: in this narrow cell it can travel through its periodic image, by a closed row of displaced atoms or by leaving a part of itself behind, which is no lone defect's route. Such forms, and the hops whose proposed paths do so, were set aside. For Mo in place of Al, with one Al vacancy, at the boundary: the final single point at its highest point along [1-10] is magnetic, which lowers it by 0.06 eV in r²SCAN, and it wasn't relaxed in that state. For Mo in place of Al, with one Al vacancy, in the perfect crystal: the final single point at its lowest form is magnetic, which lowers it by 0.17 eV in r²SCAN and 0.06 eV in RPBE, and it wasn't relaxed in that state. For Mo in place of Al, with one Al vacancy, in the perfect crystal: the final single point at its highest point in any direction is magnetic, which lowers it by 0.18 eV in r²SCAN and 0.07 eV in RPBE, and it wasn't relaxed in that state. ", "r²SCAN": -0.54, "PBEsol": -0.66, "RPBE": -0.51}, {"member": "Σ5 (310)[001] symmetric tilt boundary", "note": "For Mo in place of Al, with one Al vacancy, at the boundary: the final single point at its lowest form is magnetic, which lowers it by 0.17 eV in r²SCAN and 0.05 eV in RPBE, and it wasn't relaxed in that state. For Mo in place of Al, with one Al vacancy, in the perfect crystal: the final single point at its lowest form is magnetic, which lowers it by 0.17 eV in r²SCAN and 0.06 eV in RPBE, and it wasn't relaxed in that state. For Mo in place of Al, with one Al vacancy, in the perfect crystal: the final single point at its highest point in any direction is magnetic, which lowers it by 0.18 eV in r²SCAN and 0.07 eV in RPBE, and it wasn't relaxed in that state.", "r²SCAN": -1.63, "PBEsol": -1.54, "RPBE": -1.34}, {"member": "Σ3 (111)[1-10] symmetric tilt boundary", "note": "For Mo in place of Al, with one Al vacancy, in the perfect crystal: the final single point at its lowest form is magnetic, which lowers it by 0.17 eV in r²SCAN and 0.06 eV in RPBE, and it wasn't relaxed in that state. For Mo in place of Al, with one Al vacancy, in the perfect crystal: the final single point at its highest point in any direction is magnetic, which lowers it by 0.18 eV in r²SCAN and 0.07 eV in RPBE, and it wasn't relaxed in that state.", "r²SCAN": -1.28, "PBEsol": -1.48, "RPBE": -1.13}], "agreement": {"margin": 0.05, "all methods": {"on_each_member's_sign": {"agree": 3, "disagree": 0}, "on_each_pair's_order": {"agree": 3, "disagree": 0}}, "PBEsol against r²SCAN": {"on_each_member's_sign": {"agree": 3, "disagree": 0}, "on_each_pair's_order": {"agree": 3, "disagree": 0}, "mean_difference": -0.0767, "mean_absolute_difference_as_percent_of_the_mean_size": 11.9, "mean_absolute_difference_in_changes_between_members_as_percent_of_their_mean_size": 26.6}, "RPBE against r²SCAN": {"on_each_member's_sign": {"agree": 3, "disagree": 0}, "on_each_pair's_order": {"agree": 3, "disagree": 0}, "mean_difference": 0.157, "mean_absolute_difference_as_percent_of_the_mean_size": 13.6, "mean_absolute_difference_in_changes_between_members_as_percent_of_their_mean_size": 23.9}}}, {"quantity": "migration barrier in the easiest direction less the perfect crystal's, in eV", "methods_and_checks": ["r²SCAN forms and saddles in the DFT code, from a learned potential's search, with the other methods as single points on those structures, scaled to their own lattices. They're at 0 K, with one defect in a small periodic cell. Each migration barrier counts from the lowest state in its own cell, so a boundary that binds the mover can have a higher one than the crystal and still carry more. A migration barrier leaves out the cost of forming the defect. Antisites weren't sought beside a guest, while one of the host's own defects stands for any small group that was found with that atom less or more. Too few measurements could be compared to pass or fail our migration barriers in conducting compounds. The mean error of r²SCAN was 1.56 eV for 3 loosely measured activation energies of guests in films of TiN (205% of their size, with all of ours too high). Such measurements disagree widely, and a film may have open gaps between its grains."], "members": [{"member": "Σ3 (112)[1-10] symmetric tilt boundary", "note": "For Mo in place of Al, with one Al vacancy, at the boundary: in this narrow cell it can travel through its periodic image, by a closed row of displaced atoms or by leaving a part of itself behind, which is no lone defect's route. Such forms, and the hops whose proposed paths do so, were set aside. For Mo in place of Al, with one Al vacancy, at the boundary: the final single point at its highest point along [1-10] is magnetic, which lowers it by 0.06 eV in r²SCAN, and it wasn't relaxed in that state. For Mo in place of Al, with one Al vacancy, in the perfect crystal: the final single point at its lowest form is magnetic, which lowers it by 0.17 eV in r²SCAN and 0.06 eV in RPBE, and it wasn't relaxed in that state. For Mo in place of Al, with one Al vacancy, in the perfect crystal: the final single point at its highest point in any direction is magnetic, which lowers it by 0.18 eV in r²SCAN and 0.07 eV in RPBE, and it wasn't relaxed in that state. ", "r²SCAN": -0.76, "PBEsol": -0.61, "RPBE": -0.6}, {"member": "Σ5 (310)[001] symmetric tilt boundary", "note": "For Mo in place of Al, with one Al vacancy, at the boundary: the final single point at its lowest form is magnetic, which lowers it by 0.17 eV in r²SCAN and 0.05 eV in RPBE, and it wasn't relaxed in that state. For Mo in place of Al, with one Al vacancy, in the perfect crystal: the final single point at its lowest form is magnetic, which lowers it by 0.17 eV in r²SCAN and 0.06 eV in RPBE, and it wasn't relaxed in that state. For Mo in place of Al, with one Al vacancy, in the perfect crystal: the final single point at its highest point in any direction is magnetic, which lowers it by 0.18 eV in r²SCAN and 0.07 eV in RPBE, and it wasn't relaxed in that state.", "r²SCAN": -1.36, "PBEsol": -1.57, "RPBE": -1.38}, {"member": "Σ3 (111)[1-10] symmetric tilt boundary", "note": "For Mo in place of Al, with one Al vacancy, in the perfect crystal: the final single point at its lowest form is magnetic, which lowers it by 0.17 eV in r²SCAN and 0.06 eV in RPBE, and it wasn't relaxed in that state. For Mo in place of Al, with one Al vacancy, in the perfect crystal: the final single point at its highest point in any direction is magnetic, which lowers it by 0.18 eV in r²SCAN and 0.07 eV in RPBE, and it wasn't relaxed in that state.", "r²SCAN": -0.8, "PBEsol": -0.65, "RPBE": -0.78}], "agreement": {"margin": 0.05, "all methods": {"on_each_member's_sign": {"agree": 3, "disagree": 0}, "on_each_pair's_order": {"agree": 2, "disagree": 0, "too_close_to_tell": 1}}, "PBEsol against r²SCAN": {"on_each_member's_sign": {"agree": 3, "disagree": 0}, "on_each_pair's_order": {"agree": 2, "disagree": 0, "too_close_to_tell": 1}, "mean_difference": 0.03, "mean_absolute_difference_as_percent_of_the_mean_size": 17.5, "mean_absolute_difference_in_changes_between_members_as_percent_of_their_mean_size": 60.0}, "RPBE against r²SCAN": {"on_each_member's_sign": {"agree": 3, "disagree": 0}, "on_each_pair's_order": {"agree": 2, "disagree": 0, "too_close_to_tell": 1}, "mean_difference": 0.0533, "mean_absolute_difference_as_percent_of_the_mean_size": 6.8, "mean_absolute_difference_in_changes_between_members_as_percent_of_their_mean_size": 30.0}}}, {"quantity": "activation energy of that mover's dilute flux in the easiest direction less the perfect crystal's, in eV (with the segregation energy counted)", "methods_and_checks": ["r²SCAN forms and saddles in the DFT code, from a learned potential's search, with the other methods as single points on those structures, scaled to their own lattices. They're at 0 K, with one defect in a small periodic cell. Each migration barrier counts from the lowest state in its own cell, so a boundary that binds the mover can have a higher one than the crystal and still carry more. A migration barrier leaves out the cost of forming the defect. Antisites weren't sought beside a guest, while one of the host's own defects stands for any small group that was found with that atom less or more. Too few measurements could be compared to pass or fail our migration barriers in conducting compounds. The mean error of r²SCAN was 1.56 eV for 3 loosely measured activation energies of guests in films of TiN (205% of their size, with all of ours too high). Such measurements disagree widely, and a film may have open gaps between its grains. "], "members": [{"member": "Σ3 (112)[1-10] symmetric tilt boundary", "note": "For Mo in place of Al, with one Al vacancy, at the boundary: in this narrow cell it can travel through its periodic image, by a closed row of displaced atoms or by leaving a part of itself behind, which is no lone defect's route. Such forms, and the hops whose proposed paths do so, were set aside. For Mo in place of Al, with one Al vacancy, at the boundary: the final single point at its highest point along [1-10] is magnetic, which lowers it by 0.06 eV in r²SCAN, and it wasn't relaxed in that state. For Mo in place of Al, with one Al vacancy, in the perfect crystal: the final single point at its lowest form is magnetic, which lowers it by 0.17 eV in r²SCAN and 0.06 eV in RPBE, and it wasn't relaxed in that state. For Mo in place of Al, with one Al vacancy, in the perfect crystal: the final single point at its highest point in any direction is magnetic, which lowers it by 0.18 eV in r²SCAN and 0.07 eV in RPBE, and it wasn't relaxed in that state. ", "r²SCAN": -1.29, "PBEsol": -1.27, "RPBE": -1.11}, {"member": "Σ5 (310)[001] symmetric tilt boundary", "note": "For Mo in place of Al, with one Al vacancy, at the boundary: the final single point at its lowest form is magnetic, which lowers it by 0.17 eV in r²SCAN and 0.05 eV in RPBE, and it wasn't relaxed in that state. For Mo in place of Al, with one Al vacancy, in the perfect crystal: the final single point at its lowest form is magnetic, which lowers it by 0.17 eV in r²SCAN and 0.06 eV in RPBE, and it wasn't relaxed in that state. For Mo in place of Al, with one Al vacancy, in the perfect crystal: the final single point at its highest point in any direction is magnetic, which lowers it by 0.18 eV in r²SCAN and 0.07 eV in RPBE, and it wasn't relaxed in that state.", "r²SCAN": -2.99, "PBEsol": -3.11, "RPBE": -2.71}, {"member": "Σ3 (111)[1-10] symmetric tilt boundary", "note": "For Mo in place of Al, with one Al vacancy, in the perfect crystal: the final single point at its lowest form is magnetic, which lowers it by 0.17 eV in r²SCAN and 0.06 eV in RPBE, and it wasn't relaxed in that state. For Mo in place of Al, with one Al vacancy, in the perfect crystal: the final single point at its highest point in any direction is magnetic, which lowers it by 0.18 eV in r²SCAN and 0.07 eV in RPBE, and it wasn't relaxed in that state.", "r²SCAN": -2.08, "PBEsol": -2.13, "RPBE": -1.91}], "agreement": {"margin": 0.05, "all methods": {"on_each_member's_sign": {"agree": 3, "disagree": 0}, "on_each_pair's_order": {"agree": 3, "disagree": 0}}, "PBEsol against r²SCAN": {"on_each_member's_sign": {"agree": 3, "disagree": 0}, "on_each_pair's_order": {"agree": 3, "disagree": 0}, "mean_difference": -0.05, "mean_absolute_difference_as_percent_of_the_mean_size": 3.0, "mean_absolute_difference_in_changes_between_members_as_percent_of_their_mean_size": 8.2}, "RPBE against r²SCAN": {"on_each_member's_sign": {"agree": 3, "disagree": 0}, "on_each_pair's_order": {"agree": 3, "disagree": 0}, "mean_difference": 0.21, "mean_absolute_difference_as_percent_of_the_mean_size": 9.9, "mean_absolute_difference_in_changes_between_members_as_percent_of_their_mean_size": 6.5}}}]}